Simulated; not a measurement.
{"film": "amorphous InGaZnO₄", "defect": "a doubly ionised oxygen vacancy", "series": "Oxygen vacancies in whole cells of amorphous In–Ga–Zn oxides, from film to film", "method": "Plane-wave PAW DFT in our DFT code, at the one k-point (¼, ¼, ¼) and at the film's own fixed lattice. r²SCAN found the structures, with the middle of a smooth cutoff at 330 eV in the searches and then at 540 eV. HSE06, DD-PBE0 and HISS are single points at those structures, at 510 eV. DD-PBE0 has 1/ε∞ = 0.276 of exact exchange, by the film's calculated ε∞, and HISS is a double range-separated hybrid. An even number of electrons was relaxed without spin, and then tested for a lower magnetic state in r²SCAN, but not in the hybrids. \"HSE06, relaxed\" has each structure converged again in HSE06. The search alone was at the k-point (½, ½, ½). A site is named by the metals about its O in the perfect film. A vacancy's site is the O's place that is left over when all O are matched to those by the least movement. The vacancy was relaxed at every O, and again with each near O halfway into it. Further starts came from a learned potential, which relaxed nine hard shakes at every O, and annealed the 16 lowest sites for 16 ps at up to 900 K. The neutral vacancy was relaxed at every O and about the lowest ionised forms, with metals drawn together, but had no anneal of its own, which may raise the level. A neutral form counts only if it keeps its electrons, though one that gives them to the conduction band may lie lower. A minimum or a hop wasn't kept if its atoms that move over 0.5 Å (16 or more, for a neutral form) form a chain across the cell, and so join their own images. A glass can relax for good when it's disturbed. So at low or limiting minima the defect was undone and the film relaxed, and any gain of over 0.05 eV was added back there, and at each minimum that is nearer to that film than to the first. That test can miss a gain, so a low site may still owe some of its depth to one. It can also find a gain that a form hadn't taken, which puts that form too high. A vacancy's O was put back in its own place and in other holes, 24 of them for the lowest sites. Hops between those minima were then tried in rounds, the likeliest to carry the flow first, by nudged elastic bands, and each saddle was converged and relaxed down both sides. It gets the lesser of their gains, and lies no lower than either. A converged elastic band also joins its own ends, at its top, and a low one that failed to was run longer, with twice the images. A band can step over a narrow saddle or a gain, or pass through a minimum or a hop that spans the cell, and so may join its ends too low. A minimum's chain across the cell was counted from the first film. But once the search had ended, up to two refused minima of charge +2 were tested further, if they lay over 0.05 eV under the lowest and had no chain as counted from a film that had relaxed for good. Each was kept if it stayed that low after more tests for a gain, and also after allowing for its change against plain vacancies in a cell four times as large. A gain that those tests found was also added back at any kept minimum that is nearer to its film than to every earlier one. The long-range barrier is the top of the lowest way that was found from a site to its own periodic image, over the cell's lowest site, without the zero-point energy. The diffusivity D is that of one defect in equilibrium on the whole periodic network, as the mean of three axes. The search aims at the lowest way in any direction, so D is often that of one channel, which repeats from cell to cell. Rates are from harmonic transition-state theory with quantum modes and no thermal expansion, times Skodje and Truhlar's tunnelling factor for a parabolic barrier. A prefactor is one saddle's rate divided by exp(−barrier/kT), so it includes the zero-point energy, which the barrier leaves out. Every method's rate has r²SCAN's prefactor, in which any other mode within 15 cm⁻¹ of zero counts as 15. The modes are the whole cell's, at the search's settings. A site's share of the time includes its vibrations' free energy, and a rate from the lowest site counts only for that site's share. Only the sites and saddles that matter most were converged at 540 eV, and have their own hybrids and modes. The rest keep the search's energies, moved as those moved on average, though a hybrid can reorder them by a few tenths of an eV. A linear fit of ours, of the hybrids' energies to interatomic distances, then picked any further minima of charge +2 that a hybrid might put under the lowest, and up to three of those were converged too. One was passed over if it lay in another relaxed film, or if its own or a neighbour's undoing showed a gain in r²SCAN, or by that fit one of over half its depth in a hybrid. No value is the fit's. It also picked saddles to converge, where their assumed heights made a hybrid's way across seem too low or too high. A step's free energy is never taken as lower than that of either end. Where unconverged minima more than halved D in that way, the weightiest were converged too. A missed hop would make D too low, and a missed deeper site too high. A real film also has rarer and deeper sites than one cell, and other defects that trap, so fewer defects should move more slowly there. A formation energy has the Fermi level at the same method's conduction edge, with the atoms at rest, counts O from ½O₂ and H from ½H₂, and has Kumagai and Oba's correction for a charge's images, as the mean over the cell's converged structures at that charge. The level is the Fermi level at which the lowest forms that were found at the two charges tie, wherever they lie in the cell. It's counted from that edge, so one in the gap is negative. D is the vacancy's, as the net flow of O that it carries, and not a tracer's. D at the edge is for the Fermi level at the conduction edge, if the ionised vacancy freely becomes the cell's lowest neutral one, which is assumed not to move. That one's hops would raise it, and a lower neutral form would lower it. It leaves out the charge +1, and the change in vibrations between those two. In, Ga and Zn count as bonded to O within 2.65, 2.35 and 2.5 Å, and to H within 2.45, 2.2 and 2.25. A bond to O is broken or made if it passes that by 0.15 Å on both sides.", "film's_making": "The film is modelled by 8 cubic, periodic and stoichiometric cells of 168 atoms, with no surface and no hydrogen of their own. A learned potential cooled each from a melt, at 10 K/ps from 1,900 to 700 K, at no pressure. r²SCAN relaxed the cells to zero pressure, though a cube keeps a shear stress of about 1 GPa, and aged them: it put a vacancy (neutral, and +2) or a proton at each O, or a hydride beside each metal atom, relaxed, undid that and relaxed again, and kept any form that was over 0.04 eV lower with no O–O or metal–metal bond. A wider search can still find lower ones. A sputtered or ALD film isn't made so, and its structure may differ.", "known_errors": "An ionised vacancy's change fills much of so small a cell, so one cell's figures are rough. In six cells of different compositions, r²SCAN's search went on with more starts at every O, about 65% more hops and a longer anneal at 1,000 K. That found a lower way across in three, by 0.10 to 0.32 eV, and moved the barrier by 0.13 eV (root mean square; 9%) and D at 300 °C by 0.9 of a decade. In 12 cells the lowest site and the two weightiest saddles were converged again in a cell eight times as large, in r²SCAN at the lower cutoff and with no new search. The heights of 19 saddles moved by 0.27 eV (root mean square; 19% of the mean barrier), and by up to 0.8, while 5 didn't converge. None of those cells was of lowered density. A minimum that is nearer to several relaxed films than to the first takes the greatest of their gains, which may be too much. At the search's own sites every method takes r²SCAN's gain, which the lowest has in about a third of the cells. Some of a site's depth in a hybrid may be a gain of the film's that r²SCAN lacks. The remaining tests were of single hops in such films. At the full cutoff and with opposite finite differences, 12 hops' r²SCAN prefactors moved by 0.08 of a decade (root mean square; 20%), but the harmonic approximation itself wasn't tested. At the same structures, 31 r²SCAN barriers differed in VASP by 0.05 eV (root mean square; 6%). Against the RPA at the same structures, 36 barriers of defects with H were on average 12% lower in r²SCAN, and 7 to 8% in HSE06 and DD-PBE0, while HISS's scattered by 12%. For 24 of bare vacancies, the root mean square difference was 5% in HSE06 and DD-PBE0, 10% in r²SCAN and 14% in HISS.", "lab_check": "We found no measured barrier or rate that is known to be this defect's, so these values are unchecked. Models of films' anneals and transistors' drift that were built on like calculations have missed their tests against measurements.", "cell": {"name": "cell 7", "atoms": "In24 Ga24 Zn24 O96", "side_Å": 12.85, "film's_density_g/cm³": 5.84, "defects_per_cm³": "5e+20"}, "search": "696 relaxations and 630 tried hops gave 569 minima and 338 saddles that were kept. Of those, 5 sites and 10 tops were converged at 540 eV and kept, which in r²SCAN at 300 °C have 94% of the defect's time and 96% of the resistance. The main ones are given.", "lowest_sites": [{"site": "O 156 (InZn3)", "film's_change": {"furthest_move": "O by 1.71 Å", "move_over_0.5_Å": "6 O, 4 Zn and 1 In", "bonds_broken": "2 In–O, 2 Ga–O and 4 Zn–O", "bonds_made": "2 In–O, 1 Ga–O and 5 Zn–O"}, "over_the_lowest_eV": {"r²SCAN": 0.0, "HSE06": 0.0, "DD-PBE0": 0.01, "HISS": 0.09, "HSE06, relaxed": 0.0}, "share_of_the_defect's_time_in_r²SCAN": {"100 °C": "94%", "400 °C": "58%"}}, {"site": "O 156 (InZn3)", "film's_change": {"furthest_move": "O by 1.71 Å", "move_over_0.5_Å": "8 O, 5 Zn and 1 In", "bonds_broken": "2 In–O, 2 Ga–O and 4 Zn–O", "bonds_made": "2 In–O, 2 Ga–O and 5 Zn–O"}, "over_the_lowest_eV": {"r²SCAN": 0.1, "HSE06": 0.08, "DD-PBE0": 0.09, "HISS": 0.18, "HSE06, relaxed": 0.09}, "share_of_the_defect's_time_in_r²SCAN": {"100 °C": "1%", "400 °C": "3%"}}, {"site": "O 156 (InZn3)", "film's_change": {"furthest_move": "O by 1.95 Å", "move_over_0.5_Å": "10 O, 5 Zn and 1 In", "bonds_broken": "3 In–O, 2 Ga–O and 7 Zn–O", "bonds_made": "3 In–O, 1 Ga–O and 10 Zn–O"}, "over_the_lowest_eV": {"r²SCAN": 0.13, "HSE06": 0.02, "DD-PBE0": 0.0, "HISS": 0.0, "HSE06, relaxed": 0.02}, "share_of_the_defect's_time_in_r²SCAN": {"100 °C": "1%", "400 °C": "3%"}}, {"site": "O 125 (InGaZn)", "film's_change": {"furthest_move": "Zn by 1.31 Å", "move_over_0.5_Å": "2 Zn, 6 O and 1 In", "bonds_broken": "4 In–O and 5 Zn–O", "bonds_made": "3 In–O and 3 Zn–O"}, "over_the_lowest_eV": {"r²SCAN": 0.21, "HSE06": 0.42, "DD-PBE0": 0.47, "HISS": 0.77, "HSE06, relaxed": 0.41}, "share_of_the_defect's_time_in_r²SCAN": {"100 °C": "4%", "400 °C": "26%"}}], "lowest_way_across_in_r²SCAN": {"steps": 22, "sites": "O 120 (InGaZn2), O 114 (InGa2Zn), O 92 (In3Ga), O 125 (InGaZn), O 94 (InGa2), O 84 (Ga3Zn), O 85 (InGaZn), O 98 (InGaZn2), O 120 (InGaZn2)"}, "limiting_steps": [{"step": "O moves into the vacancy", "top": "a saddle", "sites": ["In3Ga", "Ga3Zn"], "O_moves_Å": 1.95, "film's_change": {"furthest_move": "O by 1.95 Å", "move_over_0.5_Å": "4 O and 1 Zn", "bonds_broken": "2 Ga–O and 1 Zn–O", "bonds_made": "2 In–O, 1 Ga–O and 5 Zn–O"}, "moving_O's_metals": "Ga at 1.80 Å (4 O), In at 2.08 Å (6 O), Ga at 2.32 Å (5 O)", "atoms_within_3.5_Å_of_the_moving_O_xyz": "O 0.00 0.00 0.00; Ga -0.06 -1.56 0.90; In 0.70 1.22 -1.54; Ga 1.62 0.70 1.51; O -1.31 -0.89 2.23; O 2.08 1.81 0.15; O 1.38 -1.21 2.07; O -0.39 2.78 -0.49; O 2.15 -0.24 -2.05; In -2.09 -1.48 -1.77; O 0.54 -3.09 0.03; O -2.08 0.56 -2.46; Zn -1.07 0.97 2.98; O 0.75 1.59 2.90; O -2.47 1.62 1.68", "imaginary_wavenumber_cm⁻¹": 163, "over_the_lowest_site_eV": {"r²SCAN": 1.37, "HSE06": 1.52, "DD-PBE0": 1.57, "HISS": 1.92, "HSE06, relaxed": 1.5}, "prefactor_from_r²SCAN's_lowest_site_THz": {"100 °C": 150.0, "200 °C": 130.0, "300 °C": 110.0, "400 °C": 110.0}, "share_of_the_network's_resistance_in_r²SCAN": {"100 °C": "70%", "400 °C": "68%"}, "sets_the_barrier_in": ["HSE06", "DD-PBE0", "HSE06, relaxed"]}, {"step": "O moves into the vacancy", "top": "a saddle", "sites": ["InGaZn2", "Ga3Zn"], "O_moves_Å": 2.3, "film's_change": {"furthest_move": "O by 2.30 Å", "move_over_0.5_Å": "7 O, 1 Ga and 2 Zn", "bonds_broken": "1 In–O, 3 Ga–O and 2 Zn–O", "bonds_made": "4 In–O, 3 Ga–O and 3 Zn–O"}, "moving_O's_metals": "Ga at 1.81 Å (4 O), In at 2.09 Å (6 O), Ga at 2.30 Å (5 O)", "atoms_within_3.5_Å_of_the_moving_O_xyz": "O 0.00 0.00 0.00; Ga -0.08 -1.56 0.90; In 0.70 1.23 -1.54; Ga 1.60 0.69 1.51; O -1.31 -0.88 2.24; O 2.07 1.81 0.15; O 1.36 -1.21 2.07; O -0.38 2.78 -0.48; O 2.15 -0.24 -2.06; In -2.09 -1.46 -1.80; O 0.53 -3.09 0.03; O -2.09 0.59 -2.50; Zn -1.07 0.97 3.00; O 0.74 1.59 2.90; O -2.47 1.62 1.69; In -3.19 -0.46 1.32", "imaginary_wavenumber_cm⁻¹": 157, "over_the_lowest_site_eV": {"r²SCAN": 1.37, "HSE06": 1.51, "DD-PBE0": 1.57, "HISS": 1.94, "HSE06, relaxed": 1.5}, "prefactor_from_r²SCAN's_lowest_site_THz": {"100 °C": 47.0, "200 °C": 39.0, "300 °C": 35.0, "400 °C": 32.0}, "share_of_the_network's_resistance_in_r²SCAN": {"100 °C": "23%", "400 °C": "20%"}}, {"step": "O moves into the vacancy", "top": "a saddle", "sites": ["Ga3Zn", "In3Ga"], "O_moves_Å": 1.99, "film's_change": {"furthest_move": "O by 1.99 Å", "move_over_0.5_Å": "8 O and 3 Zn", "bonds_broken": "2 In–O, 2 Ga–O and 5 Zn–O", "bonds_made": "2 In–O, 2 Ga–O and 3 Zn–O"}, "moving_O's_metals": "Ga at 1.80 Å (4 O), In at 2.09 Å (6 O)", "atoms_within_3.5_Å_of_the_moving_O_xyz": "O 0.00 0.00 0.00; Ga -0.04 -1.54 0.92; In 0.66 1.24 -1.54; Ga 1.65 0.71 1.52; O -1.31 -0.89 2.23; O 2.07 1.83 0.16; O 1.41 -1.21 2.09; O -0.42 2.78 -0.48; O 2.15 -0.17 -2.05; O 0.51 -3.09 0.05; In -2.11 -1.48 -1.78; O -2.08 0.57 -2.47; Zn -1.07 0.98 2.97; O 0.76 1.58 2.90; O -2.50 1.61 1.67; In -3.19 -0.48 1.31", "imaginary_wavenumber_cm⁻¹": 173, "over_the_lowest_site_eV": {"r²SCAN": 1.45, "HSE06": 1.57, "DD-PBE0": 1.61, "HISS": 1.91, "HSE06, relaxed": 1.55}, "prefactor_from_r²SCAN's_lowest_site_THz": {"100 °C": 36.0, "200 °C": 32.0, "300 °C": 30.0, "400 °C": 29.0}, "share_of_the_network's_resistance_in_r²SCAN": {"100 °C": "1%", "400 °C": "4%"}}, {"step": "O moves into the vacancy", "top": "a saddle", "sites": ["InGaZn2", "InGaZn2"], "O_moves_Å": 1.66, "film's_change": {"furthest_move": "O by 1.66 Å", "move_over_0.5_Å": "2 O", "bonds_broken": "2 In–O", "bonds_made": "1 In–O and 1 Ga–O"}, "moving_O's_metals": "Zn at 1.90 Å (4 O), Zn at 1.97 Å (5 O), In at 2.22 Å (6 O)", "atoms_within_3.5_Å_of_the_moving_O_xyz": "O 0.00 0.00 0.00; Zn 0.41 -1.19 1.43; Zn -0.10 1.79 -0.80; In -1.21 -0.93 -1.61; O -1.09 1.04 -2.29; Ga 2.47 -0.94 -0.92; O -1.23 -2.56 -0.33; O 1.13 -1.76 -1.97; O 1.91 -2.17 0.58; O -1.63 2.52 0.24; In 1.91 1.66 1.67; O 1.19 0.10 2.81; O 1.58 2.63 -0.14; O 3.23 0.44 0.30; O -0.86 -1.83 2.70; In -3.12 1.29 0.71", "imaginary_wavenumber_cm⁻¹": 101, "over_the_lowest_site_eV": {"r²SCAN": 1.35, "HSE06": 1.55, "DD-PBE0": 1.58, "HISS": 1.75, "HSE06, relaxed": 1.54}, "prefactor_from_r²SCAN's_lowest_site_THz": {"100 °C": 7.0, "200 °C": 6.8, "300 °C": 6.7, "400 °C": 6.6}, "share_of_the_network's_resistance_in_r²SCAN": {"100 °C": "2%", "400 °C": "1%"}, "sets_the_barrier_in": ["r²SCAN"]}, {"step": "O moves into the vacancy", "top": "a saddle", "sites": ["InGaZn", "InGaZn2"], "O_moves_Å": 2.28, "film's_change": {"furthest_move": "O by 2.28 Å", "move_over_0.5_Å": "4 O, 2 In and 2 Zn", "bonds_broken": "6 In–O and 3 Zn–O", "bonds_made": "4 In–O and 1 Zn–O"}, "moving_O's_metals": "Ga at 1.79 Å (4 O), Zn at 1.88 Å (3 O), Ga at 2.28 Å (5 O)", "atoms_within_3.5_Å_of_the_moving_O_xyz": "O 0.00 0.00 0.00; Ga -0.37 -0.46 -1.69; Zn -0.39 -1.16 1.43; Ga 1.14 1.82 -0.74; O 0.86 0.87 -2.30; O 0.20 2.62 0.64; O 0.33 -0.07 2.83; O 2.57 1.34 0.33; O -1.95 0.25 -2.32; O -1.60 -2.49 0.96; O -0.15 -2.19 -2.30; Zn -1.68 2.54 0.94; In 1.39 1.78 2.28", "imaginary_wavenumber_cm⁻¹": 29, "over_the_lowest_site_eV": {"r²SCAN": 1.49, "HSE06": 1.56, "DD-PBE0": 1.58, "HISS": 1.8, "HSE06, relaxed": 1.55}, "prefactor_from_r²SCAN's_lowest_site_THz": {"100 °C": 0.62, "200 °C": 0.65, "300 °C": 0.67, "400 °C": 0.68}, "share_of_the_network's_resistance_in_r²SCAN": {"100 °C": "0%", "400 °C": "0%"}, "sets_the_barrier_in": ["HISS"]}], "long-range_barrier_eV": {"r²SCAN": 1.35, "HSE06": 1.52, "DD-PBE0": 1.57, "HISS": 1.8, "HSE06, relaxed": 1.5}, "its_range_across_methods": {"eV": 0.44, "percent_of_their_mean": 29}, "that_barrier_plus_the_lowest_site's_formation_energy_eV": {"r²SCAN": 3.08, "HSE06": 3.34, "DD-PBE0": 4.22, "HISS": 4.45, "HSE06, relaxed": 3.42}, "plainly_relaxed_vacancies_over_the_lowest_site_in_r²SCAN_eV": {"least": 0.22, "median": 1.72}, "level_(+2/0)_between_the_lowest_forms,_from_the_conduction_edge_eV": {"r²SCAN": 0.47, "HSE06": 0.25, "DD-PBE0": -0.14, "HISS": 0.0, "HSE06, relaxed": 0.21}, "diffusivity": {"100 °C": {"log10_of_D_in_cm²/s": {"r²SCAN": -18.4, "HSE06": -20.5, "DD-PBE0": -21.2, "HISS": -25.4, "HSE06, relaxed": -20.3}, "range_in_decades": 7.0, "log10_of_D_at_the_edge": {"r²SCAN": -18.4, "HSE06": -20.5, "DD-PBE0": -24.6, "HISS": -25.8, "HSE06, relaxed": -20.3}}, "200 °C": {"log10_of_D_in_cm²/s": {"r²SCAN": -14.7, "HSE06": -16.3, "DD-PBE0": -16.8, "HISS": -20.1}, "range_in_decades": 5.5, "log10_of_D_at_the_edge": {"r²SCAN": -14.7, "HSE06": -16.3, "DD-PBE0": -19.5, "HISS": -20.4}}, "300 °C": {"log10_of_D_in_cm²/s": {"r²SCAN": -12.2, "HSE06": -13.5, "DD-PBE0": -14.0, "HISS": -16.7, "HSE06, relaxed": -13.4}, "range_in_decades": 4.4, "log10_of_D_at_the_edge": {"r²SCAN": -12.2, "HSE06": -13.5, "HSE06, relaxed": -13.4}}, "400 °C": {"log10_of_D_in_cm²/s": {"r²SCAN": -10.6, "HSE06": -11.6, "DD-PBE0": -12.0, "HISS": -14.2, "HSE06, relaxed": -11.5}, "range_in_decades": 3.7, "log10_of_D_at_the_edge": {"r²SCAN": -10.6, "HSE06": -11.6, "DD-PBE0": -13.7, "HISS": -14.5, "HSE06, relaxed": -11.5}}}, "Arrhenius_fit_of_D": {"activation_energy_eV": {"r²SCAN": 1.31, "HSE06": 1.48, "DD-PBE0": 1.53, "HISS": 1.86, "HSE06, relaxed": 1.47}, "log10_of_D0_in_cm²/s": {"r²SCAN": -0.7, "HSE06": -0.5, "DD-PBE0": -0.5, "HISS": -0.3, "HSE06, relaxed": -0.5}}, "notes": ["The defect was undone at 67 minima of charge +2, and gains of up to 0.61 eV were added back at 76 of all 569. Without that, r²SCAN's barrier in the search would be 1.55 eV and not 1.35."], "run_times": ["rough r²SCAN relaxations of a search, in our DFT code (168 atoms): 84 s on 4 vCPUs (Intel Xeon).", "rough r²SCAN searches for saddles, from guesses or nudged elastic bands, with their descents, in our DFT code, 204 runs (167 atoms): 30 to 204 s each on one H200.", "rough r²SCAN relaxations of a search, in our DFT code, 282 runs (168 atoms): 8 to 45 s each on one H200.", "rough r²SCAN relaxations of a search, in our DFT code, 6 runs (168 atoms): 11 to 30 s each on one H100.", "rough r²SCAN searches for saddles, from guesses or nudged elastic bands, with their descents, in our DFT code, 6 runs (167 atoms): 50 to 78 s each on one H100.", "rough r²SCAN nudged elastic bands with twice the images, and their saddles and descents, in our DFT code, 2 runs (167 atoms): 60 to 88 s each on one H200.", "r²SCAN relaxation and single point, in our DFT code, 5 runs (167 atoms): 15 to 19 s each on one H200.", "single points in HSE06, DD-PBE0, HISS, with the search for lower states, in our DFT code, 13 runs (167 atoms): 36 to 72 s each on one H200.", "HSE06 relaxation and single point, in our DFT code, 5 runs (167 atoms): 21 to 30 s each on one H200.", "the whole cell's rough r²SCAN force constants, by finite differences, in our DFT code, 13 runs (167 atoms): 109 to 158 s each on one H200.", "r²SCAN saddle search and single point, in our DFT code, 8 runs (167 atoms): 13 to 18 s each on one H200.", "HSE06 saddle search and single point, in our DFT code, 8 runs (167 atoms): 27 to 66 s each on one H200.", "the molecule O₂ in each method, in our DFT code (2 atoms): 231 s on 8 vCPUs (AMD EPYC).", "r²SCAN saddle search and single point, in our DFT code, 2 runs (167 atoms): 390 to 667 s each on 8 vCPUs (Intel Xeon).", "single points in HSE06, DD-PBE0, HISS, with the search for lower states, in our DFT code, 2 runs (167 atoms): 46 to 47 s each on one H100.", "HSE06 saddle search and single point, in our DFT code, 2 runs (167 atoms): 31 to 39 s each on one H100.", "the whole cell's rough r²SCAN force constants, by finite differences, in our DFT code, 2 runs (167 atoms): 130 to 136 s each on one H100."]}